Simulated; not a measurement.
{"material": "amorphous Si₅₇Sc₂₉Y₈Al₆ oxide", "family": "silicate, aluminate and oxynitride glasses", "design": {"Al": 6, "Mg": 0, "Sr": 0, "La": 0, "Y": 8, "Sc": 29, "Ta": 0, "Ti": 0, "nitrogen": 0}, "nominal_atomic_percent": {"Si": 20.47, "Sc": 10.41, "Y": 2.87, "Al": 2.15, "O": 64.09}, "method": "One small cell of this glass, which a learned potential quenched from the melt. r²SCAN in the DFT code relaxed the atoms without spin, in a cell whose volume the potential had set, and HSE06 was run on the result. A gap lies between a cell's highest filled and lowest empty levels at Γ, so tail and defect states count. The formation energy is from the elements' crystals and O₂ and N₂ molecules, with no correction. The quench is many orders of magnitude faster than any real melt's, and the glass has no hydrogen or pores, so a deposited film may be denser or lighter. This composition may crystallise or unmix when it is really melted.", "check_against_measurements": "None of these values has been checked against measurements.", "atoms_in_the_cell": {"Al": 2, "O": 50, "Sc": 8, "Si": 16, "Y": 2}, "shows_crystalline_order": false, "formation_energy_ev_per_atom": -3.186, "r2scan_gap_ev": 3.98, "hse06_gap_ev": 5.421, "relaxation": {"converged": true, "steps": 5, "energy_change_ev": -0.115, "largest_force_left_ev_per_angstrom": 0.046}, "structure_from_the_learned_potential": {"cubic_cell_side_angstrom": 10.192, "positions_angstrom": {"Al": [[8.187, 6.139, 2.937], [4.925, 9.501, 5.413]], "O": [[9.151, 2.108, 4.251], [7.464, 1.728, 1.615], [1.721, 6.382, 1.865], [3.452, 0.412, 4.9], [6.431, 6.479, 3.323], [3.155, 9.042, 0.58], [0.106, 3.15, 0.91], [6.931, 3.075, 5.446], [2.096, 8.394, 3.767], [4.874, 4.378, 2.094], [4.816, 4.698, 9.288], [3.747, 8.465, 6.34], [7.896, 1.537, 7.465], [5.212, 8.186, 9.104], [7.847, 9.377, 2.097], [2.408, 2.318, 6.427], [4.966, 8.827, 3.681], [1.489, 5.004, 7.319], [4.743, 5.467, 6.253], [3.818, 6.403, 3.5], [8.564, 6.981, 6.02], [9.869, 0.585, 8.926], [1.024, 7.457, 7.34], [5.552, 9.868, 1.073], [1.356, 5.946, 4.491], [10.112, 10.09, 3.279], [3.087, 6.409, 8.87], [5.644, 2.805, 7.801], [9.167, 7.514, 3.356], [5.749, 0.738, 6.069], [0.48, 0.452, 5.815], [4.864, 7.324, 1.367], [9.343, 4.193, 5.813], [9.14, 5.841, 1.439], [3.938, 3.263, 4.819], [7.323, 3.775, 9.819], [8.099, 9.362, 4.805], [1.736, 1.066, 0.907], [8.087, 4.384, 3.42], [0.264, 8.213, 0.609], [5.05, 2.425, 0.208], [1.633, 1.816, 3.909], [6.192, 8.25, 6.174], [1.988, 10.017, 8.014], [1.815, 2.743, 9.008], [4.081, 1.771, 2.609], [2.784, 3.573, 1.032], [8.319, 9.147, 7.481], [0.679, 5.92, 9.673], [7.483, 0.073, 9.726]], "Sc": [[8.419, 3.435, 1.259], [4.823, 7.215, 7.396], [1.891, 9.052, 6.275], [1.31, 9.651, 9.894], [5.134, 4.732, 4.387], [3.738, 5.568, 0.588], [1.006, 1.51, 7.625], [0.077, 5.908, 5.986]], "Si": [[5.101, 7.378, 3.022], [8.369, 0.266, 8.411], [2.149, 6.831, 3.447], [4.722, 8.689, 0.33], [0.306, 6.635, 0.913], [1.527, 2.618, 0.416], [7.822, 8.391, 6.117], [0.207, 1.096, 4.349], [4.277, 2.944, 1.572], [8.812, 9.076, 3.358], [5.843, 3.422, 9.362], [7.103, 0.257, 1.11], [1.551, 6.27, 8.345], [2.964, 1.975, 4.931], [6.542, 1.97, 6.657], [8.415, 3.459, 4.766]], "Y": [[3.475, 4.021, 7.362], [2.932, 10.165, 2.606]]}}, "structure_relaxed_by_dft": {"cubic_cell_side_angstrom": 10.192, "positions_angstrom": {"Al": [[8.201, 6.149, 2.948], [4.935, 9.505, 5.41]], "O": [[9.146, 2.113, 4.263], [7.461, 1.731, 1.624], [1.732, 6.378, 1.88], [3.446, 0.41, 4.903], [6.429, 6.474, 3.339], [3.144, 9.054, 0.559], [0.104, 3.145, 0.866], [6.942, 3.084, 5.468], [2.08, 8.384, 3.784], [4.861, 4.348, 2.062], [4.794, 4.661, 9.299], [3.76, 8.465, 6.346], [7.91, 1.542, 7.48], [5.216, 8.201, 9.107], [7.828, 9.366, 2.094], [2.38, 2.334, 6.395], [4.97, 8.826, 3.674], [1.501, 5.045, 7.333], [4.729, 5.47, 6.243], [3.825, 6.402, 3.534], [8.604, 7.003, 6.013], [9.881, 0.578, 8.914], [1.047, 7.492, 7.389], [5.538, 9.881, 1.078], [1.348, 5.926, 4.512], [10.095, 10.101, 3.267], [3.118, 6.424, 8.874], [5.646, 2.806, 7.806], [9.184, 7.522, 3.35], [5.759, 0.752, 6.071], [0.481, 0.445, 5.807], [4.85, 7.328, 1.37], [9.355, 4.167, 5.849], [9.152, 5.825, 1.449], [3.942, 3.26, 4.804], [7.314, 3.762, 9.828], [8.106, 9.369, 4.803], [1.726, 1.06, 0.87], [8.103, 4.399, 3.449], [0.274, 8.221, 0.634], [5.062, 2.384, 0.209], [1.626, 1.806, 3.89], [6.204, 8.244, 6.151], [2.008, 10.076, 7.988], [1.814, 2.741, 8.968], [4.066, 1.748, 2.596], [2.793, 3.546, 0.996], [8.317, 9.152, 7.476], [0.709, 5.936, 9.692], [7.477, 0.08, 9.732]], "Sc": [[8.427, 3.428, 1.25], [4.849, 7.238, 7.403], [1.897, 9.053, 6.293], [1.296, 9.643, 9.853], [5.082, 4.767, 4.414], [3.726, 5.536, 0.594], [0.97, 1.524, 7.594], [0.074, 5.895, 6.013]], "Si": [[5.108, 7.375, 3.021], [8.374, 0.263, 8.418], [2.141, 6.815, 3.468], [4.712, 8.702, 0.324], [0.31, 6.641, 0.927], [1.525, 2.612, 0.368], [7.836, 8.401, 6.112], [0.195, 1.09, 4.348], [4.274, 2.906, 1.554], [8.8, 9.08, 3.352], [5.84, 3.394, 9.376], [7.093, 0.258, 1.111], [1.581, 6.295, 8.367], [2.955, 1.967, 4.92], [6.558, 1.973, 6.673], [8.42, 3.467, 4.789]], "Y": [[3.454, 4.005, 7.352], [2.883, 10.155, 2.593]]}}, "run_times": ["a learned potential's quench at 7 K/ps in LAMMPS, 4 melts to a run, 4 runs (401 atoms): 2,955 to 3,486 s each on 4 vCPUs (AMD EPYC, Intel Xeon).", "a learned potential's quench of 6 small cells in LAMMPS (78 atoms): 188 s on 4 vCPUs (AMD EPYC).", "r²SCAN relaxation, 6 runs (78 to 81 atoms): 31 to 139 s each on 16 vCPUs (AMD EPYC, Intel Xeon).", "r²SCAN single point, 6 runs (78 to 81 atoms): 6 to 13 s each on 16 vCPUs (AMD EPYC, Intel Xeon).", "HSE06 single point, 6 runs (78 to 81 atoms): 13 to 26 s each on 16 vCPUs (AMD EPYC, Intel Xeon)."]}